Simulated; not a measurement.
{"formula": "LiY2NbO6", "space_group": "P2_1/c", "property": "band gap", "method": {"name": "HSE06, without phonons or spin–orbit coupling, but for the values that name the coupling", "program": "dft"}, "notes": ["HSE06's band edges were sought on its k-mesh, at points where the ground state's bands lie at or near their edges, and where its own levels pointed to a narrower gap. So a place that symmetry doesn't fix is usually taken from those bands, and is only rough.", "Coordinates of k are in the reciprocal axes of the conventional cell."], "values": {"band_gap_eV": 5.15, "gap_type": "indirect", "valence_top_at": "near k = (0.17, 0.39, −0.1)", "conduction_bottom_at": "zone-boundary point k = (0.5, 0, 0)", "least_direct_gap_eV": 5.3, "least_direct_gap_at": "zone-boundary point k = (0.5, 0, 0)", "band_gap_with_spin_orbit_eV": 5.15}, "structure": {"cell": {"a": 5.336, "b": 5.651, "c": 9.327, "beta": 122.81}, "sites": [["Li", "2a", 0, 0, 0], ["Y", "4e", 0.216, 0.0696, 0.7428], ["Nb", "2d", 0.5, 0, 0.5], ["O", "4e", 0.1445, 0.1871, 0.4432], ["O", "4e", 0.2433, 0.7106, 0.4237], ["O", "4e", 0.3966, 0.0573, 0.2641]], "relaxed_in": "r²SCAN", "starting_structure": "a guess, made by putting other elements into a known structure and scaling its cell"}, "ground_state": {"method": "r²SCAN", "program": "dft", "energy_above_hull_meV_per_atom": 37, "band_gap_eV": 4.07, "magnetic_order": "none"}, "notes_on_the_results": {"notes": ["Spin–orbit coupling doesn't change the gap in r²SCAN on this structure, and so is taken not to change HSE06's."], "on_the_method": {"known_error": "In our tests on 35 oxides of early transition metals to which it gave over 4 eV, HSE06's gap was always wider than the measured one, mostly an edge of absorption, by 1.0 eV on average."}}, "run_times": {"this_property": ["HSE06 single point with band energies (20 atoms, 24 k-points, bands at 8 k-points): 24 s on 16 vCPUs (Intel Xeon).", "r²SCAN+SOC single point with band energies (20 atoms, 36 k-points, with a search for the band edges over many further k-points): 16 s on 16 vCPUs (Intel Xeon).", "Together these used 11 vCPU-minutes.", "Of these, the runs added for a study of the band edges with spin–orbit coupling (methods run: r²SCAN+SOC) used 4.3 vCPU-minutes.", "A calculation may also rest on runs that weren't added for it."]}}